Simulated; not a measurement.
{"formula": "Hf6PdC4", "space_group": "Cmcm", "property": "Bader charges", "method": {"name": "r²SCAN, with Bader's analysis of the density", "program": "our DFT code", "known_error": "In our tests on over 100 crystals, our DFT code's and VASP's mean charges of an element differed by 0.01 e in the median, and by about 0.3 e at most, in perchlorates, where our DFT code's match a calculation with all the electrons."}, "notes": ["Sites are numbered by element in the order of the structure's list, and are given only where an element's atoms differ by 0.05 e or more.", "A Bader charge is not an oxidation state: in a salt it's usually smaller, and in an alloy it also counts how the atoms share the space.", "Our own script averages the atoms' charges, and gives any maximum of the density on a bond between two like atoms of a non-metal or metalloid to those atoms.", "Electrons between the atoms, as in an electride, count as an atom's unless the density has a maximum there.", "The values leave out spin–orbit coupling."], "structure": {"cell": {"a": 3.317, "b": 11.041, "c": 17.488}, "sites": [["Hf", "4a", 0, 0, 0], ["Hf", "4c", 0, 0.1532, 0.25], ["Hf", "8f", 0, 0.2757, 0.5779], ["Hf", "8f", 0, 0.4601, 0.1509], ["Pd", "4c", 0, 0.8369, 0.25], ["C", "8f", 0, 0.0899, 0.1215], ["C", "8f", 0, 0.3612, 0.0395]], "relaxed_in": "r²SCAN", "starting_structure": "a guess, made by putting other elements into another crystal's structure, and relaxing or resizing it with learned potentials"}, "values": {"mean_charges_e": {"Hf": 1.79, "Pd": -2.07, "C": -2.17}, "charges_of_unlike_sites_e": {"Hf1": 1.98, "Hf2": 1.36, "Hf3": 1.96, "Hf4": 1.74}, "mean_basin_volumes_Å3": {"Hf": 12.9, "Pd": 25.2, "C": 14.3}}, "ground_state": {"method": "r²SCAN", "program": "our DFT code", "energy_above_hull_meV_per_atom": 2, "magnetic_order": "none"}, "run_times": {"this_property": ["Our DFT code, r²SCAN single point with Bader charges (22 atoms, 300 k-points): 27 s on 16 vCPUs (AMD EPYC)."]}}